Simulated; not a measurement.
{"material": "Pm-3m K₃OI(110) on Pnnm OsP₂(010)", "family": "junctions of semiconductors and insulators", "design": {"substrate": "OsP2", "film": "K3OI", "fit": 1}, "method": "One abrupt interface between two stoichiometric slabs in vacuum, at 0 K, with the film strained to the substrate. Indices are on the axes of each space group's standard setting. Each crystal was relaxed beforehand in r²SCAN+rVV10 in VASP. The learned potential PET-MAD ranked its faces and endings, and with D3 chose the arrangement, and but for magnetic metals and some other magnets set the film's thinning and inner displacements and each slab's far face, which DFT holds as they are. r²SCAN+rVV10 in our DFT code (PAW, 480 eV, dipole correction) relaxed up to 6 Å on each side of the interface, and the same atoms of each slab alone, for up to three pairs of endings. The values are those of the pair with the highest work of separation less the cost of its two cuts, which is the potential's less what the bare slabs gain in DFT. Band edges are those of the unstrained bulk crystals in HSE06, plus any spin–orbit shift from r²SCAN in VASP, lined up by the atoms' potentials in each slab's middle, and followed to the interface along any field there.", "check_against_measurements": {"summary": "The valence offsets were compared with published measurements on 103 pairs, whatever face was measured, and the conduction offsets on 40, many of them derived from measured gaps. They were 0.91 and 0.93 eV off (root mean square). Half of the valence offsets were within 0.38 eV, but 19 missed by over 1 eV, and the worst by 3.9 eV. Sorted afterwards, those with a face that is said to be made neutral by a partly filled plane, or with a warning of a field, did no better than predicting no change, and those with a gap of over 6 eV were about 1.2 eV off. The work and the dipole are unchecked. About a fifth of the library was added after this comparison: most of its magnets, ordered alloys and semimetals, every crystal of over 24 atoms, and those with Pr, Nd or a noble gas.", "properties": {"valence offset": {"bar": "missed, with a mean error in a change of 0.92 eV, against a bar of 0.35 and 1.76 for predicting no change", "least_change_taken_as_resolved": "0.95 eV"}, "conduction offset": {"bar": "missed, with a mean error in a change of 0.70 eV, against a bar of 0.35 and 1.42 for predicting no change", "least_change_taken_as_resolved": "0.95 eV"}}}, "warnings": ["Nothing tests how far the two crystals would react in time, or whether this interface could be grown. Other faces, endings or oxygen contents can give very different values."], "caution": "Some of these results are doubtful; see the notes after them.", "substrate": {"formula": "OsP2", "space_group": "Pnnm", "lattice_lengths_A": [5.088, 5.895, 2.931], "face": "(010)", "cells_in_the_ending": 1, "outer_planes_before_relaxing": "P, Os at 0.7 Å, P at 1.5 Å, P at 2.9 Å", "on_the_relaxed_bare_face": "each element's outermost atom lies at a depth of 0.0 Å for P and 0.9 Å for Os", "hse06_gap_eV": 1.38, "r2scan_rvv10_gap_without_spin_orbit_coupling_eV": 0.92, "spin_orbit_coupling_included": true, "bare_ionisation_energy_eV": 6.28, "bare_electron_affinity_eV": 4.9}, "film": {"formula": "K3OI", "space_group": "Pm-3m", "lattice_lengths_A": [5.258, 5.258, 5.258], "face": "(110)", "cells_in_the_ending": 1, "outer_planes_before_relaxing": "K, KOI at 1.9 Å (the cut goes through a plane of K₂, and leaves it partly filled, with K)", "on_the_relaxed_bare_face": "each element's outermost atom lies at a depth of 0.0 Å for K, 1.6 Å for I and 1.6 Å for O", "note": "The lattice lengths are the unstrained crystal's, and the bare levels the strained film's.", "hse06_gap_eV": 2.36, "r2scan_rvv10_gap_without_spin_orbit_coupling_eV": 1.57, "spin_orbit_coupling_included": true, "bare_ionisation_energy_eV": 2.02, "bare_electron_affinity_eV": -0.33}, "fit": "2 cells of K₃OI(110) on 5 of OsP₂(010), with [001] along [100], in 74.6 Å² and 170 atoms; the film is strained by −1.5% and −3.2% in the plane and +1.3% along its normal", "values": {"valence_offset_eV": 0.89, "conduction_offset_eV": 1.87, "work_of_separation_J_per_m2": 0.57, "shortest_distance_across_A": 3.37, "interface_dipole_eV": -3.36, "alignment": "staggered (type II), with the lower conduction edge in OsP₂ and the higher valence edge in K₃OI"}, "standard_errors": {"valence_offset_eV": 0.2, "conduction_offset_eV": 0.2, "interface_dipole_eV": 0.2}, "definitions": {"valence_offset_eV": "The film's valence edge less the substrate's.", "conduction_offset_eV": "The film's conduction edge less the substrate's.", "work_of_separation_J_per_m2": "The energy to part the interface into two relaxed slabs, with the film still strained.", "shortest_distance_across_A": "The shortest distance between an atom of the substrate and one of the film.", "interface_dipole_eV": "How far joining raises the film's levels against the substrate's, from where a common vacuum level puts them.", "standard_errors": "Rough allowances for tied endings, a field in a slab, charge in r²SCAN's bands or a semimetal's gap on the k-mesh. They aren't statistical, and leave out the method's own error."}, "search": ["the learned potential PET-MAD, with D3's dispersion, relaxed 32 placings, and has a work of separation of 0.73 J/m² for this one", "OsP₂ ends, before relaxing and in one cell of its face, in P, Os at 0.7 Å, P at 1.5 Å, P at 2.9 Å", "K₃OI ends, before relaxing and in one cell of its face, in K, KOI at 1.9 Å (the cut goes through a plane of K₂, and leaves it partly filled, with K)"], "other_endings": [], "bonding": "shortest distance across 3.37 Å (K–P, the film's atom first); contacts within 1.17 times their covalent radii and 0.7 Å of both atoms' shortest: K–P 9.4 per nm² at 3.37–3.58 Å, K–Os 4.0 per nm² at 3.37–3.96 Å", "structure": {"cell_A": [[0.0, 5.088, 0.0], [-14.656, 0.0, 0.0], [0.0, 0.0, 56.0]], "symbols": "P Os P P Os P P Os P P Os P P Os P P Os P P Os P P Os P P Os P P Os P P Os P P Os P P Os P P Os P P Os P P Os P P Os P P Os P P Os P P Os P P Os P P Os P P Os P P Os P P Os P P Os P P Os P P Os P P Os P P Os P P Os P P Os P P Os P P Os P P Os P P Os P P Os P P Os P P Os P P Os P K K O I K K K O I K K K O I K K K O I K K K O I K K K O I K K K O I K K K O I K K K O I K K K O I K", "substrate_atoms": 120, "positions_from_the_learned_potential_A": [[-11.73, 4.27, 6.66], [-10.26, 2.61, 7.52], [-11.72, 0.87, 8.15], [-10.26, 3.37, 9.61], [-11.72, 0.0, 10.37], [-10.26, 1.69, 11.1], [-11.72, 4.26, 12.55], [-10.26, 2.54, 13.3], [-11.72, 0.83, 14.05], [-10.26, 3.37, 15.5], [-11.72, 0.0, 16.25], [-10.26, 1.72, 17.0], [-11.72, 4.26, 18.45], [-10.26, 2.54, 19.2], [-11.72, 0.83, 19.94], [-10.26, 3.37, 21.4], [-11.72, 0.0, 22.14], [-10.26, 1.72, 22.89], [-11.73, 4.23, 24.34], [-10.26, 2.55, 25.09], [-11.73, 0.82, 25.81], [-10.26, 3.41, 27.32], [-11.73, 0.08, 27.89], [-10.27, 1.72, 28.84], [-8.79, 4.27, 6.66], [-7.33, 2.61, 7.52], [-8.79, 0.87, 8.15], [-7.33, 3.37, 9.61], [-8.79, 0.0, 10.37], [-7.33, 1.69, 11.1], [-8.79, 4.26, 12.55], [-7.33, 2.54, 13.3], [-8.79, 0.83, 14.05], [-7.33, 3.37, 15.5], [-8.79, 0.0, 16.25], [-7.33, 1.72, 17.0], [-8.79, 4.26, 18.45], [-7.33, 2.54, 19.2], [-8.79, 0.83, 19.94], [-7.33, 3.37, 21.4], [-8.79, 0.0, 22.14], [-7.33, 1.72, 22.89], [-8.8, 4.24, 24.34], [-7.33, 2.55, 25.09], [-8.79, 0.83, 25.82], [-7.33, 3.42, 27.32], [-8.8, 0.08, 27.91], [-7.33, 1.72, 28.82], [-5.86, 4.27, 6.66], [-4.4, 2.61, 7.52], [-5.86, 0.87, 8.15], [-4.4, 3.37, 9.61], [-5.86, 0.0, 10.37], [-4.39, 1.69, 11.1], [-5.86, 4.26, 12.55], [-4.4, 2.54, 13.3], [-5.86, 0.83, 14.05], [-4.4, 3.37, 15.5], [-5.86, 0.0, 16.25], [-4.4, 1.72, 17.0], [-5.86, 4.26, 18.45], [-4.4, 2.54, 19.2], [-5.86, 0.83, 19.94], [-4.4, 3.37, 21.4], [-5.86, 0.0, 22.14], [-4.4, 1.72, 22.89], [-5.86, 4.23, 24.34], [-4.4, 2.55, 25.08], [-5.86, 0.82, 25.8], [-4.39, 3.42, 27.31], [-5.85, 0.08, 27.88], [-4.39, 1.72, 28.83], [-2.93, 4.27, 6.66], [-1.47, 2.61, 7.52], [-2.93, 0.87, 8.15], [-1.46, 3.37, 9.61], [-2.93, 0.0, 10.37], [-1.46, 1.69, 11.1], [-2.93, 4.26, 12.55], [-1.47, 2.54, 13.3], [-2.93, 0.83, 14.05], [-1.47, 3.37, 15.5], [-2.93, 0.0, 16.25], [-1.47, 1.72, 17.0], [-2.93, 4.26, 18.45], [-1.47, 2.54, 19.2], [-2.93, 0.83, 19.94], [-1.47, 3.37, 21.4], [-2.93, 0.0, 22.14], [-1.47, 1.72, 22.89], [-2.93, 4.24, 24.34], [-1.47, 2.55, 25.08], [-2.93, 0.83, 25.82], [-1.48, 3.41, 27.31], [-2.93, 0.08, 27.9], [-1.47, 1.72, 28.82], [-0.0, 4.27, 6.66], [-13.19, 2.61, 7.52], [-14.66, 0.87, 8.15], [-13.19, 3.37, 9.61], [-14.66, 0.0, 10.37], [-13.19, 1.69, 11.1], [0.0, 4.26, 12.55], [-13.19, 2.54, 13.3], [0.0, 0.83, 14.05], [-13.19, 3.37, 15.5], [0.0, 0.0, 16.25], [-13.19, 1.72, 17.0], [0.0, 4.26, 18.45], [-13.19, 2.54, 19.2], [0.0, 0.83, 19.94], [-13.19, 3.37, 21.4], [0.0, 0.0, 22.14], [-13.19, 1.72, 22.89], [-0.0, 4.23, 24.33], [-13.19, 2.55, 25.08], [-0.0, 0.82, 25.79], [-13.2, 3.42, 27.31], [-0.02, 0.08, 27.88], [-13.2, 1.72, 28.81], [-6.61, 4.22, 49.34], [-8.76, 1.68, 47.76], [-8.32, 4.22, 47.67], [-12.26, 1.68, 47.73], [-10.35, 4.22, 45.98], [-6.64, 4.22, 45.74], [-12.09, 1.68, 43.97], [-12.07, 4.22, 43.96], [-8.42, 1.68, 43.97], [-6.58, 4.22, 42.08], [-10.24, 4.22, 42.08], [-8.42, 1.68, 40.2], [-8.4, 4.22, 40.2], [-12.08, 1.68, 40.2], [-10.24, 4.22, 38.32], [-6.58, 4.22, 38.32], [-12.06, 1.68, 36.34], [-12.06, 4.22, 36.51], [-8.44, 1.67, 36.54], [-6.7, 4.2, 34.59], [-10.28, 4.21, 34.32], [-8.82, 1.69, 31.96], [-8.34, 4.24, 32.64], [-12.26, 1.65, 32.87], [-6.46, 4.16, 30.99], [-13.94, 4.22, 49.34], [-1.44, 1.68, 47.76], [-1.0, 4.22, 47.67], [-4.93, 1.68, 47.73], [-3.02, 4.22, 45.98], [-13.97, 4.22, 45.74], [-4.76, 1.68, 43.97], [-4.74, 4.22, 43.96], [-1.09, 1.68, 43.97], [-13.91, 4.22, 42.08], [-2.91, 4.22, 42.08], [-1.09, 1.68, 40.2], [-1.08, 4.22, 40.2], [-4.75, 1.68, 40.2], [-2.91, 4.22, 38.32], [-13.9, 4.22, 38.32], [-4.76, 1.67, 36.34], [-4.75, 4.22, 36.5], [-1.11, 1.68, 36.55], [-13.99, 4.22, 34.63], [-2.98, 4.2, 34.37], [-1.48, 1.7, 32.15], [-1.01, 4.24, 32.74], [-4.95, 1.64, 32.89], [-13.85, 4.16, 31.02]], "relaxed_positions_A": [[-11.73, 4.27, 6.66], [-10.26, 2.61, 7.52], [-11.72, 0.87, 8.15], [-10.26, 3.37, 9.61], [-11.72, 0.0, 10.37], [-10.26, 1.69, 11.1], [-11.72, 4.26, 12.55], [-10.26, 2.54, 13.3], [-11.72, 0.83, 14.05], [-10.26, 3.37, 15.5], [-11.72, 0.0, 16.25], [-10.26, 1.72, 17.0], [-11.72, 4.26, 18.45], [-10.26, 2.54, 19.2], [-11.72, 0.83, 19.94], [-10.26, 3.37, 21.4], [-11.72, 0.0, 22.14], [-10.26, 1.72, 22.89], [-11.72, 4.25, 24.34], [-10.26, 2.54, 25.09], [-11.72, 0.83, 25.84], [-10.26, 3.38, 27.32], [-11.72, 0.07, 27.92], [-10.27, 1.72, 28.87], [-8.79, 4.27, 6.66], [-7.33, 2.61, 7.52], [-8.79, 0.87, 8.15], [-7.33, 3.37, 9.61], [-8.79, 0.0, 10.37], [-7.33, 1.69, 11.1], [-8.79, 4.26, 12.55], [-7.33, 2.54, 13.3], [-8.79, 0.83, 14.05], [-7.33, 3.37, 15.5], [-8.79, 0.0, 16.25], [-7.33, 1.72, 17.0], [-8.79, 4.26, 18.45], [-7.33, 2.54, 19.2], [-8.79, 0.83, 19.94], [-7.33, 3.37, 21.4], [-8.79, 0.0, 22.14], [-7.33, 1.72, 22.89], [-8.79, 4.25, 24.34], [-7.33, 2.54, 25.09], [-8.79, 0.83, 25.84], [-7.33, 3.39, 27.31], [-8.8, 0.07, 27.93], [-7.32, 1.72, 28.84], [-5.86, 4.27, 6.66], [-4.4, 2.61, 7.52], [-5.86, 0.87, 8.15], [-4.4, 3.37, 9.61], [-5.86, 0.0, 10.37], [-4.39, 1.69, 11.1], [-5.86, 4.26, 12.55], [-4.4, 2.54, 13.3], [-5.86, 0.83, 14.05], [-4.4, 3.37, 15.5], [-5.86, 0.0, 16.25], [-4.4, 1.72, 17.0], [-5.86, 4.26, 18.45], [-4.4, 2.54, 19.2], [-5.86, 0.83, 19.94], [-4.4, 3.37, 21.4], [-5.86, 0.0, 22.14], [-4.4, 1.72, 22.89], [-5.86, 4.24, 24.34], [-4.4, 2.54, 25.08], [-5.86, 0.83, 25.83], [-4.39, 3.39, 27.31], [-5.85, 0.07, 27.91], [-4.39, 1.73, 28.86], [-2.93, 4.27, 6.66], [-1.47, 2.61, 7.52], [-2.93, 0.87, 8.15], [-1.46, 3.37, 9.61], [-2.93, 0.0, 10.37], [-1.46, 1.69, 11.1], [-2.93, 4.26, 12.55], [-1.47, 2.54, 13.3], [-2.93, 0.83, 14.05], [-1.47, 3.37, 15.5], [-2.93, 0.0, 16.25], [-1.47, 1.72, 17.0], [-2.93, 4.26, 18.45], [-1.47, 2.54, 19.2], [-2.93, 0.83, 19.94], [-1.47, 3.37, 21.4], [-2.93, 0.0, 22.14], [-1.47, 1.72, 22.89], [-2.93, 4.25, 24.34], [-1.47, 2.54, 25.09], [-2.93, 0.83, 25.84], [-1.47, 3.39, 27.31], [-2.93, 0.07, 27.92], [-1.46, 1.73, 28.85], [-0.0, 4.27, 6.66], [-13.19, 2.61, 7.52], [-14.66, 0.87, 8.15], [-13.19, 3.37, 9.61], [-14.66, 0.0, 10.37], [-13.19, 1.69, 11.1], [0.0, 4.26, 12.55], [-13.19, 2.54, 13.3], [0.0, 0.83, 14.05], [-13.19, 3.37, 15.5], [0.0, 0.0, 16.25], [-13.19, 1.72, 17.0], [0.0, 4.26, 18.45], [-13.19, 2.54, 19.2], [0.0, 0.83, 19.94], [-13.19, 3.37, 21.4], [0.0, 0.0, 22.14], [-13.19, 1.72, 22.89], [-0.0, 4.24, 24.33], [-13.19, 2.54, 25.08], [0.0, 0.83, 25.82], [-13.19, 3.39, 27.3], [-0.01, 0.07, 27.9], [-13.2, 1.72, 28.84], [-6.63, 4.21, 49.39], [-8.78, 1.66, 47.81], [-8.34, 4.2, 47.73], [-12.28, 1.66, 47.78], [-10.37, 4.21, 46.04], [-6.66, 4.2, 45.8], [-12.11, 1.67, 44.02], [-12.09, 4.21, 44.02], [-8.44, 1.66, 44.02], [-6.6, 4.21, 42.14], [-10.26, 4.2, 42.14], [-8.44, 1.67, 40.25], [-8.42, 4.21, 40.25], [-12.1, 1.66, 40.25], [-10.26, 4.21, 38.37], [-6.6, 4.2, 38.37], [-12.07, 1.66, 36.41], [-12.07, 4.21, 36.53], [-8.46, 1.66, 36.56], [-6.7, 4.2, 34.64], [-10.28, 4.2, 34.38], [-8.82, 1.68, 32.02], [-8.32, 4.22, 32.69], [-12.25, 1.64, 32.94], [-6.43, 4.15, 31.08], [-13.96, 4.21, 49.39], [-1.45, 1.66, 47.81], [-1.02, 4.2, 47.73], [-4.95, 1.66, 47.78], [-3.04, 4.21, 46.04], [-13.99, 4.2, 45.8], [-4.78, 1.67, 44.02], [-4.76, 4.21, 44.02], [-1.11, 1.66, 44.02], [-13.92, 4.21, 42.14], [-2.93, 4.2, 42.14], [-1.11, 1.67, 40.25], [-1.1, 4.21, 40.25], [-4.77, 1.66, 40.25], [-2.93, 4.21, 38.37], [-13.92, 4.2, 38.37], [-4.77, 1.66, 36.43], [-4.76, 4.2, 36.54], [-1.13, 1.66, 36.57], [-14.0, 4.21, 34.68], [-2.99, 4.2, 34.45], [-1.5, 1.67, 32.21], [-1.01, 4.21, 32.8], [-4.94, 1.64, 32.97], [-13.84, 4.15, 31.11]], "largest_force_eV_per_A": 0.046}, "notes_on_the_results": {"warnings": ["The slab of K₃OI carries a field, by which its levels are put 0.16 eV higher at the interface than in its middle. The values are less sure for that.", "Alone, the slab of K₃OI has states deep in its gap, as a face that isn't fully reconstructed does. Its bare levels, the dipole and the work may therefore be far from a real surface's, and so may the line-up where the crystals hardly bond.", "In r²SCAN's narrower gaps the two crystals' bands overlap, so charge that passes between them may make the offsets too small."]}, "run_times": ["structure search with the learned potential PET-MAD and D3 (170 atoms): 245 s on 16 vCPUs (Intel Xeon).", "r²SCAN+rVV10 potentials and edges of a bulk crystal in our DFT code, 2 runs (5 to 6 atoms): 9 to 11 s each on 16 vCPUs (AMD EPYC).", "HSE06 band edges of a bulk crystal in our DFT code, 2 runs (5 to 6 atoms): 7 to 16 s each on 16 vCPUs (AMD EPYC, Intel Xeon).", "r²SCAN+rVV10 relaxation of a slab in our DFT code, 3 runs (50 to 170 atoms): 79 to 1,362 s each on 16 vCPUs (AMD EPYC).", "r²SCAN+rVV10 single point of a slab in our DFT code, 3 runs (50 to 170 atoms): 28 to 387 s each on 16 vCPUs (AMD EPYC, Intel Xeon)."]}